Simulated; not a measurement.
{"series": "Adsorption of single atoms on Mo(110), with half a layer of O in threefold hollows (2×1)", "what_changes": "the element", "about": "These values are gathered from the members' own records, and the series may have further members that aren't given here. A pair of members is compared in the methods that have both. The methods disagree on it if two put it in opposite orders, each by more than any stated margin, and it's otherwise too close to tell if one is within that margin. Signs are counted likewise. A percentage is null where the mean size is within the margin. Agreement between methods doesn't show that they're right.", "quantities": [{"quantity": "adsorption energy, in eV", "methods_and_checks": ["Plane-wave PAW DFT, with one adsorbate in a periodic slab's cell. A learned potential proposed the poses, r²SCAN+rVV10 relaxed the best, and the other functionals took its lowest structure, which they relaxed again on metals and left as it was elsewhere, so another form may be lower in them. Each value is for the lowest structure found in which the adsorbate stays whole, counted from the clean slab and the free adsorbate, and is negative for binding. A member that reacted in every start, or in effect in its lowest structure, is missing. Reactions weren't searched for and no barrier was calculated, so a member with no remark on a lower product may be only metastable too. Members can also differ in their cell, as each one's coverage shows, and unlike surfaces in their slab's thickness and in how fully they're ended."], "members": [{"member": "H", "note": "0.9 per nm²; H bonded to the surface's Mo at 1.87 Å; its class is unchecked against measurements", "r²SCAN+rVV10": -2.8, "rev-vdW-DF2": -2.82, "vdW-DF2": -2.6, "RPBE": -2.55}, {"member": "N", "note": "0.9 per nm²; N bonded to the surface's Mo at 1.95 Å; its class is unchecked against measurements", "r²SCAN+rVV10": -5.98, "rev-vdW-DF2": -6.28, "vdW-DF2": -5.8, "RPBE": -5.75}, {"member": "F", "note": "0.9 per nm²; F bonded to the surface's Mo at 2.10 Å; its class is unchecked against measurements", "r²SCAN+rVV10": -4.9, "rev-vdW-DF2": -4.92, "vdW-DF2": -4.62, "RPBE": -4.37}, {"member": "Cl", "note": "0.9 per nm²; Cl bonded to the surface's Mo at 2.47 Å; its class is unchecked against measurements", "r²SCAN+rVV10": -3.97, "rev-vdW-DF2": -3.83, "vdW-DF2": -3.25, "RPBE": -3.22}], "agreement": {"margin": 0.05, "all methods": {"on_each_member's_sign": {"agree": 4, "disagree": 0}, "on_each_pair's_order": {"agree": 6, "disagree": 0}}, "rev-vdW-DF2 against r²SCAN+rVV10": {"on_each_member's_sign": {"agree": 4, "disagree": 0}, "on_each_pair's_order": {"agree": 6, "disagree": 0}, "mean_difference": -0.05, "mean_absolute_difference_as_percent_of_the_mean_size": 2.7, "mean_absolute_difference_in_changes_between_members_as_percent_of_their_mean_size": 12.6}, "vdW-DF2 against r²SCAN+rVV10": {"on_each_member's_sign": {"agree": 4, "disagree": 0}, "on_each_pair's_order": {"agree": 6, "disagree": 0}, "mean_difference": 0.345, "mean_absolute_difference_as_percent_of_the_mean_size": 7.8, "mean_absolute_difference_in_changes_between_members_as_percent_of_their_mean_size": 16.2}, "RPBE against r²SCAN+rVV10": {"on_each_member's_sign": {"agree": 4, "disagree": 0}, "on_each_pair's_order": {"agree": 6, "disagree": 0}, "mean_difference": 0.44, "mean_absolute_difference_as_percent_of_the_mean_size": 10.0, "mean_absolute_difference_in_changes_between_members_as_percent_of_their_mean_size": 17.6}}}]}